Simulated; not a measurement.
{"material": "amorphous Mg₅₈Al₃₄Si₈ oxide", "family": "silicate, aluminate and oxynitride glasses", "design": {"Al": 34, "Mg": 58, "Sr": 0, "La": 0, "Y": 0, "Sc": 0, "Ta": 0, "Ti": 0, "nitrogen": 0}, "nominal_atomic_percent": {"Mg": 25.78, "Al": 15.11, "Si": 3.56, "O": 55.56}, "method": "One small cell of this glass, which a learned potential quenched from the melt. r²SCAN in the DFT code relaxed the atoms without spin, in a cell whose volume the potential had set, and HSE06 was run on the result. A gap lies between a cell's highest filled and lowest empty levels at Γ, so tail and defect states count. The formation energy is from the elements' crystals and O₂ and N₂ molecules, with no correction. The quench is many orders of magnitude faster than any real melt's, and the glass has no hydrogen or pores, so a deposited film may be denser or lighter. This composition may crystallise or unmix when it is really melted.", "check_against_measurements": "None of these values has been checked against measurements.", "atoms_in_the_cell": {"Al": 12, "Mg": 20, "O": 44, "Si": 3}, "shows_crystalline_order": false, "formation_energy_ev_per_atom": -2.941, "r2scan_gap_ev": 3.649, "hse06_gap_ev": 4.657, "relaxation": {"converged": true, "steps": 4, "energy_change_ev": -0.053, "largest_force_left_ev_per_angstrom": 0.048}, "structure_from_the_learned_potential": {"cubic_cell_side_angstrom": 9.764, "positions_angstrom": {"Al": [[9.441, 8.572, 5.907], [4.743, 4.953, 2.816], [7.693, 2.502, 9.48], [4.931, 8.1, 9.311], [0.335, 5.894, 5.962], [8.275, 7.367, 8.279], [4.333, 0.638, 7.073], [1.698, 0.516, 5.453], [3.339, 6.596, 4.694], [7.455, 3.701, 3.535], [7.548, 0.249, 3.834], [2.077, 3.494, 4.681]], "Mg": [[7.238, 5.657, 1.099], [5.679, 1.703, 2.381], [9.536, 7.972, 3.339], [2.071, 7.902, 7.504], [5.429, 3.129, 5.416], [7.429, 9.247, 0.689], [2.408, 8.425, 1.768], [9.483, 0.792, 8.332], [5.128, 6.166, 7.175], [4.533, 1.006, 0.053], [0.613, 3.883, 8.828], [6.927, 6.338, 4.938], [5.191, 7.717, 2.244], [6.994, 0.406, 7.106], [9.193, 3.153, 5.851], [7.405, 4.485, 7.528], [4.341, 9.395, 4.487], [0.6, 4.729, 2.635], [9.555, 1.357, 2.059], [3.029, 5.688, 9.605]], "O": [[7.33, 4.106, 5.296], [3.406, 3.236, 5.897], [1.674, 7.478, 9.571], [3.845, 1.94, 8.166], [5.903, 9.655, 3.267], [8.111, 9.126, 8.552], [6.339, 7.603, 0.51], [1.053, 5.03, 0.58], [5.19, 4.164, 7.337], [5.51, 1.184, 5.912], [9.7, 7.29, 7.216], [2.032, 6.625, 5.902], [1.674, 2.94, 2.895], [0.833, 6.96, 2.171], [2.992, 1.03, 4.029], [3.873, 1.896, 1.659], [0.75, 9.684, 6.984], [6.171, 6.08, 3.037], [9.499, 4.599, 7.188], [7.973, 1.966, 3.482], [3.169, 9.445, 6.234], [3.329, 4.947, 3.931], [8.425, 4.575, 2.42], [4.966, 6.782, 5.4], [3.938, 7.016, 8.381], [5.662, 3.44, 3.314], [7.369, 4.192, 9.485], [5.291, 9.497, 8.241], [7.967, 2.098, 7.686], [3.502, 7.861, 3.424], [6.564, 1.391, 0.588], [1.57, 0.497, 1.844], [0.663, 4.612, 4.693], [1.066, 2.169, 5.498], [2.59, 4.221, 8.334], [7.049, 6.466, 7.395], [8.471, 9.356, 2.415], [0.727, 9.112, 4.544], [9.406, 2.075, 0.14], [8.897, 6.937, 4.907], [4.079, 8.932, 0.834], [8.806, 6.76, 0.119], [7.917, 9.457, 5.48], [4.277, 5.56, 1.271]], "Si": [[3.705, 3.444, 7.496], [2.561, 1.583, 2.545], [0.582, 6.593, 0.598]]}}, "structure_relaxed_by_dft": {"cubic_cell_side_angstrom": 9.764, "positions_angstrom": {"Al": [[9.45, 8.578, 5.9], [4.75, 4.957, 2.81], [7.669, 2.498, 9.476], [4.926, 8.107, 9.303], [0.344, 5.899, 5.965], [8.287, 7.36, 8.275], [4.336, 0.638, 7.054], [1.694, 0.524, 5.462], [3.353, 6.577, 4.698], [7.465, 3.704, 3.545], [7.534, 0.252, 3.839], [2.072, 3.495, 4.678]], "Mg": [[7.251, 5.646, 1.109], [5.673, 1.707, 2.387], [9.544, 7.985, 3.336], [2.071, 7.891, 7.497], [5.445, 3.14, 5.426], [7.413, 9.241, 0.698], [2.409, 8.428, 1.776], [9.475, 0.779, 8.342], [5.146, 6.148, 7.195], [4.529, 1.01, 0.053], [0.614, 3.896, 8.842], [6.933, 6.347, 4.939], [5.168, 7.67, 2.224], [6.993, 0.416, 7.095], [9.211, 3.183, 5.835], [7.417, 4.462, 7.544], [4.326, 9.402, 4.466], [0.615, 4.748, 2.65], [9.544, 1.384, 2.068], [3.056, 5.668, 9.61]], "O": [[7.349, 4.097, 5.303], [3.416, 3.25, 5.88], [1.679, 7.48, 9.568], [3.824, 1.933, 8.149], [5.893, 9.67, 3.265], [8.106, 9.119, 8.559], [6.324, 7.607, 0.512], [1.065, 5.039, 0.59], [5.189, 4.147, 7.345], [5.514, 1.193, 5.903], [9.71, 7.298, 7.209], [2.045, 6.609, 5.905], [1.639, 2.924, 2.898], [0.837, 6.967, 2.169], [2.99, 1.043, 4.025], [3.862, 1.912, 1.661], [0.747, 9.686, 6.989], [6.189, 6.074, 3.035], [9.493, 4.598, 7.199], [7.966, 1.964, 3.471], [3.168, 9.444, 6.226], [3.306, 4.946, 3.896], [8.439, 4.56, 2.419], [4.977, 6.736, 5.412], [3.947, 7.01, 8.38], [5.671, 3.448, 3.316], [7.338, 4.184, 9.497], [5.297, 9.51, 8.233], [7.943, 2.098, 7.695], [3.513, 7.849, 3.428], [6.552, 1.384, 0.59], [1.56, 0.5, 1.845], [0.65, 4.608, 4.698], [1.071, 2.178, 5.517], [2.583, 4.221, 8.319], [7.065, 6.446, 7.399], [8.469, 9.362, 2.419], [0.731, 9.119, 4.545], [9.388, 2.074, 0.137], [8.906, 6.953, 4.905], [4.07, 8.938, 0.822], [8.815, 6.742, 0.117], [7.917, 9.449, 5.479], [4.292, 5.607, 1.284]], "Si": [[3.699, 3.444, 7.478], [2.549, 1.585, 2.545], [0.591, 6.599, 0.599]]}}, "run_times": ["a learned potential's quench at 7 K/ps in LAMMPS, 4 melts to a run, 4 runs (398 to 399 atoms): 3,517 to 5,679 s each on 4 vCPUs (AMD EPYC).", "a learned potential's quench of 6 small cells in LAMMPS (81 atoms): 351 s on 4 vCPUs (AMD EPYC).", "r²SCAN relaxation, 6 runs (79 to 81 atoms): 13 to 32 s each on 16 vCPUs (AMD EPYC).", "r²SCAN single point, 6 runs (79 to 81 atoms): 6 to 10 s each on 16 vCPUs (AMD EPYC, Intel Xeon).", "HSE06 single point, 6 runs (79 to 81 atoms): 19 to 22 s each on 16 vCPUs (AMD EPYC, Intel Xeon)."]}